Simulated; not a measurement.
{"material": "Al3Y", "structure_type": "D019", "space_group": "P6_3/mmc (194)", "method": "Plane-wave PAW DFT, on a perfect, fully ordered crystal. r²SCAN, PBEsol and RPBE each relaxed it at 0 K within its space group, and searched its primitive cell for a lower electronic or magnetic state. Each keeps its own lattice. The main method is r²SCAN, whose lattice and moments any further method takes, with no such search. Spin–orbit coupling is left out unless it's named. The values are thermal means at 295 K over the interpolated bands' Fermi surface, of both spins. ρλ is the resistivity times the mean free path if every state has the same path, and at equal specularity and reflection a lower one usually means that walls and grain boundaries cost less. Its mean is that of the mean conductivity. The ballistic conductance is per area of the named plane. Sheets are counted in the double-zone scheme where the space group sticks bands together. These values have no lab check of their own.", "conventional_cell_by_method": {"r²SCAN": {"a_A": 6.2972, "c_A": 4.5712}, "PBEsol": {"a_A": 6.215, "c_A": 4.5839}, "RPBE": {"a_A": 6.3497, "c_A": 4.6342}}, "primitive_cell_in_r²SCAN": {"vectors_A": [[6.2972, 0.0, 0.0], [-3.1486, 5.4535, 0.0], [0.0, 0.0, 4.5712]], "fractional_sites": [["Y", 0.3333, 0.6667, 0.25], ["Y", 0.6667, 0.3333, 0.75], ["Al", 0.1449, 0.2898, 0.75], ["Al", 0.7102, 0.8551, 0.75], ["Al", 0.1449, 0.8551, 0.75], ["Al", 0.8551, 0.7102, 0.25], ["Al", 0.2898, 0.1449, 0.25], ["Al", 0.8551, 0.1449, 0.25]]}, "by_method": {"r²SCAN": {"rho_lambda_1e-16_ohm_m2": {"along a": 26.4, "along c": 11.0, "mean": 18.0}, "ballistic_conductance_1e15_S_m2": {"(0001)": 0.566, "(10-10)": 0.309, "(11-20)": 0.318, "(10-11)": 0.486, "mean over all planes": 0.417}, "area_of_both_spins_per_A2": 17.0, "mean_speed_1e5_m_s": 7.13, "states_per_eV_and_atom": 0.318}, "PBEsol": {"rho_lambda_1e-16_ohm_m2": {"along a": 22.9, "along c": 11.0, "mean": 16.8}, "ballistic_conductance_1e15_S_m2": {"(0001)": 0.579, "(10-10)": 0.349, "(11-20)": 0.359, "(10-11)": 0.507, "mean over all planes": 0.447}, "area_of_both_spins_per_A2": 18.2, "mean_speed_1e5_m_s": 6.45, "states_per_eV_and_atom": 0.372}, "RPBE": {"rho_lambda_1e-16_ohm_m2": {"along a": 26.1, "along c": 11.2, "mean": 18.1}, "ballistic_conductance_1e15_S_m2": {"(0001)": 0.557, "(10-10)": 0.312, "(11-20)": 0.32, "(10-11)": 0.48, "mean over all planes": 0.415}, "area_of_both_spins_per_A2": 16.9, "mean_speed_1e5_m_s": 6.63, "states_per_eV_and_atom": 0.35}, "r²SCAN with spin–orbit coupling": {"rho_lambda_1e-16_ohm_m2": {"along a": 26.5, "along c": 11.0, "mean": 18.0}, "ballistic_conductance_1e15_S_m2": {"(0001)": 0.566, "(10-10)": 0.308, "(11-20)": 0.317, "(10-11)": 0.485, "mean over all planes": 0.416}, "area_of_both_spins_per_A2": 17.0, "mean_speed_1e5_m_s": 7.13, "states_per_eV_and_atom": 0.317}, "LAK": {"rho_lambda_1e-16_ohm_m2": {"along a": 25.6, "along c": 11.0, "mean": 17.8}, "ballistic_conductance_1e15_S_m2": {"(0001)": 0.564, "(10-10)": 0.316, "(11-20)": 0.325, "(10-11)": 0.487, "mean over all planes": 0.421}, "area_of_both_spins_per_A2": 17.2, "mean_speed_1e5_m_s": 7.31, "states_per_eV_and_atom": 0.313}, "TASK": {"rho_lambda_1e-16_ohm_m2": {"along a": 25.6, "along c": 10.9, "mean": 17.7}, "ballistic_conductance_1e15_S_m2": {"(0001)": 0.569, "(10-10)": 0.316, "(11-20)": 0.326, "(10-11)": 0.491, "mean over all planes": 0.424}, "area_of_both_spins_per_A2": 17.3, "mean_speed_1e5_m_s": 7.71, "states_per_eV_and_atom": 0.3}, "HSE06": {"rho_lambda_1e-16_ohm_m2": {"along a": 26.3, "along c": 10.9, "mean": 17.9}, "ballistic_conductance_1e15_S_m2": {"(0001)": 0.572, "(10-10)": 0.311, "(11-20)": 0.319, "(10-11)": 0.489, "mean over all planes": 0.42}, "area_of_both_spins_per_A2": 17.1, "mean_speed_1e5_m_s": 7.86, "states_per_eV_and_atom": 0.291}}, "mean_rho_lambda": {"range_across_methods_as_percent_of_their_mean": 7.3, "over_copper's_in_the_same_functional": {"r²SCAN": 2.73, "PBEsol": 2.57, "RPBE": 2.61, "r²SCAN with spin–orbit coupling": 2.74, "LAK": 2.7, "TASK": 2.69, "HSE06": 2.71}}, "sheets_in_r²SCAN_at_0_K_with_at_least_1_percent_of_the_area": [{"copies": 1, "form": "open", "percent_of_the_area": 44.0, "mean_speed_1e5_m_s": 7.03}, {"copies": 2, "form": "open", "percent_of_the_area": 46.0, "mean_speed_1e5_m_s": 7.15}, {"copies": 1, "form": "closed, around holes", "percent_of_the_area": 9.4, "mean_speed_1e5_m_s": 7.47}, {"copies": 4, "form": "closed, around holes", "percent_of_the_area": 1.1, "mean_speed_1e5_m_s": 6.04}], "percent_of_the_projected_states_within_0.1_eV_of_the_Fermi_level_in_r²SCAN": {"Y s": 1, "Y p": 1, "Y d": 40, "Al s": 7, "Al p": 50, "Al d": 2}, "run_times": ["r²SCAN relaxation of the crystal, with a search for lower electronic states, in the DFT code (8 atoms): 48 s on 16 vCPUs (AMD EPYC).", "PBEsol relaxation of the crystal, with a search for lower electronic states, in the DFT code (8 atoms): 38 s on 32 vCPUs (AMD EPYC).", "RPBE relaxation of the crystal, with a search for lower electronic states, in the DFT code (8 atoms): 27 s on 32 vCPUs (AMD EPYC).", "r²SCAN Fermi surface, in the DFT code (8 atoms): 17 s on 16 vCPUs (AMD EPYC).", "PBEsol Fermi surface, in the DFT code (8 atoms): 10 s on 16 vCPUs (AMD EPYC).", "RPBE Fermi surface, in the DFT code (8 atoms): 10 s on 16 vCPUs (AMD EPYC).", "r²SCAN with spin–orbit coupling Fermi surface, in the DFT code (8 atoms): 33 s on 16 vCPUs (AMD EPYC).", "LAK Fermi surface, in the DFT code (8 atoms): 15 s on 16 vCPUs (AMD EPYC).", "TASK Fermi surface, in the DFT code (8 atoms): 15 s on 16 vCPUs (AMD EPYC).", "HSE06 Fermi surface, in the DFT code (8 atoms): 24 s on 16 vCPUs (AMD EPYC)."]}